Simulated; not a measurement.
{"material": "R-3m Sr₃P₂O₈(0001) on P-4m2 InGaSb₂(100) [zincblende (110)]", "family": "junctions of semiconductors and insulators", "design": {"substrate": "InGaSb2", "film": "Sr3P2O8", "fit": 1}, "method": "One abrupt interface between two stoichiometric slabs in vacuum, at 0 K, with the film strained to the substrate. Indices are on the axes of each space group's standard setting. Each crystal was relaxed beforehand in r²SCAN+rVV10 in VASP. The learned potential PET-MAD ranked its faces and endings, and with D3 chose the arrangement, and but for magnetic metals and some other magnets set the film's thinning and inner displacements and each slab's far face, which DFT holds as they are. r²SCAN+rVV10 in our DFT code (PAW, 480 eV, dipole correction) relaxed up to 6 Å on each side of the interface, and the same atoms of each slab alone, for up to three pairs of endings. The values are those of the pair with the highest work of separation less the cost of its two cuts, which is the potential's less what the bare slabs gain in DFT. Band edges are those of the unstrained bulk crystals in HSE06, plus any spin–orbit shift from r²SCAN in VASP, lined up by the atoms' potentials in each slab's middle, and followed to the interface along any field there.", "check_against_measurements": {"summary": "The valence offsets were compared with published measurements on 103 pairs, whatever face was measured, and the conduction offsets on 40, many of them derived from measured gaps. They were 0.91 and 0.93 eV off (root mean square). Half of the valence offsets were within 0.38 eV, but 19 missed by over 1 eV, and the worst by 3.9 eV. Sorted afterwards, those with a face that is said to be made neutral by a partly filled plane, or with a warning of a field, did no better than predicting no change, and those with a gap of over 6 eV were about 1.2 eV off. The work and the dipole are unchecked. About a fifth of the library was added after this comparison: most of its magnets, ordered alloys and semimetals, every crystal of over 24 atoms, and those with Pr, Nd or a noble gas.", "properties": {"valence offset": {"bar": "missed, with a mean error in a change of 0.92 eV, against a bar of 0.35 and 1.76 for predicting no change", "least_change_taken_as_resolved": "0.95 eV"}, "conduction offset": {"bar": "missed, with a mean error in a change of 0.70 eV, against a bar of 0.35 and 1.42 for predicting no change", "least_change_taken_as_resolved": "0.95 eV"}}}, "known_limit": "Our DFT code often warns that a k-mesh, which is shifted off Γ, lacks the crystal's symmetry. For 107 bulk crystals with that warning, the HSE06 gaps were within 0.1 eV of VASP's. Its effect on the slabs is untested.", "warnings": ["Under this face, InGaSb₂'s ordered cell has planes with unlike shares of In and Ga, where a random alloy's are alike. So its bare levels and the values belong to this ordering and ending, and needn't be the alloy's.", "InGaSb₂ is a small ordered cell, which stands for a crystal whose mixed atoms are usually disordered. Its gap and band edges may differ from a random one's by a few tenths of an eV.", "Nothing tests how far the two crystals would react in time, or whether this interface could be grown. Other faces, endings or oxygen contents can give very different values."], "caution": "Some of these results are doubtful; see the notes after them.", "substrate": {"formula": "InGaSb2", "space_group": "P-4m2", "lattice_lengths_A": [4.445, 4.445, 6.388], "face": "(100)", "cells_in_the_ending": 1, "outer_planes_before_relaxing": "InSb, GaSb at 2.2 Å", "on_the_relaxed_bare_face": "each element's outermost atom lies at a depth of 0.0 Å for Sb, 0.7 Å for In and 2.4 Å for Ga", "hse06_gap_eV": 0.11, "r2scan_rvv10_gap_without_spin_orbit_coupling_eV": 0.06, "spin_orbit_coupling_included": true, "bare_ionisation_energy_eV": 4.44, "bare_electron_affinity_eV": 4.32}, "film": {"formula": "Sr3P2O8", "space_group": "R-3m", "lattice_lengths_A": [5.363, 5.363, 19.742], "face": "(0001)", "cells_in_the_ending": 1, "outer_planes_before_relaxing": "Sr, O₃ at 0.5 Å, P at 1.1 Å, SrO₂ at 2.5 Å", "on_the_relaxed_bare_face": "each element's outermost atom lies at a depth of 0.0 Å for Sr, 0.4 Å for O and 0.9 Å for P", "note": "The lattice lengths are the unstrained crystal's, and the bare levels the strained film's.", "hse06_gap_eV": 7.53, "r2scan_rvv10_gap_without_spin_orbit_coupling_eV": 6.48, "spin_orbit_coupling_included": true, "bare_ionisation_energy_eV": 5.07, "bare_electron_affinity_eV": -2.47}, "fit": "5 cells of Sr₃P₂O₈(0001) on 4 of InGaSb₂(100), with [10-10] along [010], in 113.6 Å² and 275 atoms; the film is strained by −4.3% and −4.7% in the plane and +3.1% along its normal", "values": {"valence_offset_eV": -0.99, "conduction_offset_eV": 6.43, "work_of_separation_J_per_m2": 0.24, "shortest_distance_across_A": 3.33, "interface_dipole_eV": -0.36, "alignment": "straddling (type I), with the lower conduction edge in InGaSb₂ and the higher valence edge in InGaSb₂"}, "standard_errors": {"work_of_separation_J_per_m2": 0.02, "valence_offset_eV": 0.15, "conduction_offset_eV": 0.15, "interface_dipole_eV": 0.07, "shortest_distance_across_A": 0.03}, "definitions": {"valence_offset_eV": "The film's valence edge less the substrate's.", "conduction_offset_eV": "The film's conduction edge less the substrate's.", "work_of_separation_J_per_m2": "The energy to part the interface into two relaxed slabs, with the film still strained.", "shortest_distance_across_A": "The shortest distance between an atom of the substrate and one of the film.", "interface_dipole_eV": "How far joining raises the film's levels against the substrate's, from where a common vacuum level puts them.", "standard_errors": "Rough allowances for tied endings, a field in a slab, charge in r²SCAN's bands or a semimetal's gap on the k-mesh. They aren't statistical, and leave out the method's own error."}, "search": ["the learned potential PET-MAD, with D3's dispersion, relaxed 32 placings of 2 pairs of endings, and has a work of separation of 0.29 J/m² for this one", "InGaSb₂ ends, before relaxing and in one cell of its face, in InSb, GaSb at 2.2 Å", "Sr₃P₂O₈ ends, before relaxing and in one cell of its face, in Sr, O₃ at 0.5 Å, P at 1.1 Å, SrO₂ at 2.5 Å", "InGaSb₂'s indices are on its ordered cell's axes, and its (100) is the (110) face of its parent zincblende"], "other_endings": ["in the same DFT with InGaSb₂ ending in GaSb, InSb at 2.2 Å, which ranks 0.04 J/m² behind: valence offset −0.70 eV, conduction offset +6.72 eV, dipole −0.22 eV and work of separation 0.20 J/m², with a bare ionisation energy of 4.59 eV for InGaSb₂ and Sr–Sb nearest across (its joined cell's furthest atom, of Ga, moved 0.69 Å; less sure, for charge in r²SCAN's own bands)", "another pair of endings ties with the first, in this ranking or in the potential's alone, so its values could have come first"], "bonding": "shortest distance across 3.33 Å (Sr–Sb, the film's atom first); contacts within 1.17 times their covalent radii and 0.7 Å of both atoms' shortest: Sr–Sb 3.5 per nm² at 3.33–3.83 Å", "structure": {"cell_A": [[-8.889, 0.0, 0.0], [-4.445, -12.776, 0.0], [0.0, 0.0, 56.0]], "symbols": "Ga Sb In Sb Ga Sb In Sb Ga Sb In Sb Ga Sb In Sb Ga Sb In Sb Ga Sb In Sb Ga Sb In Sb Ga Sb In Sb Ga Sb In Sb Ga Sb In Sb Ga Sb In Sb Ga Sb In Sb Ga Sb In Sb Ga Sb In Sb Ga Sb In Sb Ga Sb In Sb Ga Sb In Sb Ga Sb In Sb Ga Sb In Sb Ga Sb In Sb Sr O O O P O Sr O P O O O Sr Sr O O O P O Sr O P O O O Sr Sr O O O P O Sr O P O O O Sr Sr O O O P O Sr O P O O O Sr Sr O O O P O Sr O P O O O Sr Sr O O O P O Sr O P O O O Sr Sr O O O P O Sr O P O O O Sr Sr O O O P O Sr O P O O O Sr Sr O O O P O Sr O P O O O Sr Sr O O O P O Sr O P O O O Sr Sr O O O P O Sr O P O O O Sr Sr O O O P O Sr O P O O O Sr Sr O O O P O Sr O P O O O Sr Sr O O O P O Sr O P O O O Sr Sr O O O P O Sr O P O O O Sr", "substrate_atoms": 80, "positions_from_the_learned_potential_A": [[-6.67, -3.63, 7.85], [-8.89, -4.83, 6.99], [-8.89, -6.31, 9.42], [-6.67, -1.65, 9.58], [-6.67, -3.19, 11.75], [-8.89, -4.68, 11.75], [-8.89, -6.39, 13.97], [-6.67, -1.71, 13.97], [-6.67, -3.19, 16.19], [-8.89, -4.68, 16.19], [-8.89, -6.39, 18.41], [-6.67, -1.71, 18.41], [-6.67, -3.19, 20.64], [-8.89, -4.68, 20.64], [-8.88, -6.37, 22.86], [-6.67, -1.68, 22.84], [-6.68, -3.14, 25.07], [-8.89, -4.63, 25.09], [-8.86, -6.79, 26.82], [-6.67, -1.98, 27.46], [-2.23, -3.63, 7.85], [-4.45, -4.83, 6.99], [-4.44, -6.31, 9.42], [-2.22, -1.65, 9.58], [-2.22, -3.19, 11.75], [-4.44, -4.68, 11.75], [-4.44, -6.39, 13.97], [-2.22, -1.71, 13.97], [-2.22, -3.19, 16.19], [-4.44, -4.68, 16.19], [-4.44, -6.39, 18.41], [-2.22, -1.71, 18.41], [-2.22, -3.19, 20.64], [-4.44, -4.68, 20.64], [-4.46, -6.37, 22.86], [-2.23, -1.72, 22.85], [-2.23, -3.14, 25.11], [-4.46, -4.62, 25.09], [-4.48, -6.79, 26.83], [-2.22, -1.83, 27.42], [-6.67, -10.02, 7.85], [-8.89, -11.22, 6.99], [-8.89, -12.7, 9.42], [-6.67, -8.04, 9.58], [-6.67, -9.58, 11.75], [-8.89, -11.07, 11.75], [-4.44, 0.0, 13.97], [-6.67, -8.1, 13.97], [-6.67, -9.58, 16.19], [-8.89, -11.07, 16.19], [-4.44, 0.0, 18.41], [-6.67, -8.1, 18.41], [-6.67, -9.58, 20.64], [-8.89, -11.07, 20.64], [-8.87, -12.75, 22.87], [-6.67, -8.1, 22.87], [-6.67, -9.45, 25.19], [-8.87, -11.0, 25.09], [-4.49, -0.4, 26.81], [-6.67, -8.29, 27.62], [-11.11, -10.02, 7.85], [-4.45, -11.22, 6.99], [-4.44, -12.7, 9.42], [-11.11, -8.04, 9.58], [-11.11, -9.58, 11.75], [-4.44, -11.07, 11.75], [0.0, 0.0, 13.97], [-11.11, -8.1, 13.97], [-11.11, -9.58, 16.19], [-4.44, -11.07, 16.19], [0.0, 0.0, 18.41], [-11.11, -8.1, 18.41], [-11.11, -9.58, 20.64], [-4.44, -11.07, 20.64], [-4.47, -12.76, 22.87], [-11.11, -8.07, 22.81], [-11.12, -9.58, 25.0], [-4.48, -11.0, 25.09], [-8.85, -0.38, 26.83], [-11.12, -8.3, 27.29], [-3.73, -5.71, 49.01], [-5.93, -9.5, 48.62], [-5.93, -7.03, 48.61], [-3.79, -8.27, 48.6], [-5.22, -8.27, 48.06], [-3.73, -5.72, 46.61], [-6.7, -5.71, 46.6], [-5.23, -8.28, 46.51], [-3.74, -5.71, 45.08], [-7.46, -7.03, 44.54], [-7.46, -4.4, 44.53], [-5.17, -5.71, 44.54], [-5.22, -8.27, 44.01], [-6.7, -5.71, 42.38], [-4.46, -6.95, 41.84], [-4.45, -9.59, 41.84], [-6.75, -8.26, 41.84], [-8.18, -8.27, 41.29], [-6.7, -5.71, 39.85], [-5.22, -8.27, 39.81], [-8.19, -8.27, 39.76], [-6.7, -5.71, 38.32], [-5.98, -4.47, 37.77], [-5.99, -6.95, 37.77], [-8.14, -5.72, 37.78], [-8.18, -3.16, 37.23], [-5.22, -8.27, 35.6], [-7.42, -6.95, 35.09], [-7.42, -4.47, 35.09], [-5.27, -5.71, 35.1], [-6.7, -5.71, 34.54], [-5.17, -8.24, 33.14], [-3.77, -5.71, 33.01], [-6.69, -5.7, 33.02], [-5.23, -8.26, 31.59], [-4.53, -7.03, 31.0], [-4.53, -9.51, 31.05], [-6.67, -8.26, 31.09], [-6.71, -5.69, 30.58], [-8.18, -8.27, 49.01], [-10.38, -12.06, 48.62], [-10.37, -9.59, 48.61], [-8.23, -10.82, 48.6], [-9.66, -10.83, 48.06], [-8.18, -8.28, 46.61], [-11.14, -8.26, 46.6], [-9.67, -10.83, 46.51], [-8.18, -8.27, 45.08], [-11.91, -9.58, 44.54], [-3.02, -6.95, 44.53], [-9.62, -8.27, 44.54], [-9.67, -10.82, 44.01], [-11.15, -8.27, 42.38], [-8.9, -9.51, 41.84], [-8.9, -12.14, 41.84], [-11.2, -10.81, 41.84], [-12.63, -10.82, 41.29], [-11.14, -8.27, 39.85], [-9.67, -10.82, 39.81], [-12.63, -10.83, 39.76], [-11.15, -8.27, 38.32], [-10.42, -7.03, 37.77], [-10.43, -9.51, 37.77], [-3.69, -8.27, 37.78], [-3.74, -5.71, 37.23], [-9.67, -10.82, 35.6], [-11.87, -9.51, 35.09], [-2.98, -7.03, 35.1], [-9.72, -8.27, 35.12], [-11.15, -8.27, 34.56], [-9.6, -10.86, 33.13], [-8.22, -8.25, 33.02], [-11.12, -8.27, 33.03], [-9.66, -10.83, 31.58], [-8.96, -9.59, 31.04], [-8.96, -12.06, 30.98], [-11.1, -10.83, 31.09], [-11.16, -8.3, 30.62], [-3.73, -0.6, 49.01], [-5.93, -4.39, 48.62], [-5.93, -1.92, 48.61], [-3.79, -3.16, 48.6], [-5.22, -3.16, 48.06], [-3.73, -0.61, 46.61], [-6.7, -0.6, 46.6], [-5.23, -3.17, 46.51], [-3.74, -0.6, 45.08], [-7.46, -1.92, 44.54], [-11.91, -12.06, 44.53], [-5.17, -0.6, 44.54], [-5.22, -3.16, 44.01], [-6.7, -0.6, 42.38], [-4.46, -1.84, 41.84], [-4.45, -4.47, 41.84], [-6.75, -3.15, 41.84], [-8.18, -3.16, 41.29], [-6.7, -0.6, 39.85], [-5.22, -3.16, 39.81], [-8.19, -3.16, 39.76], [-6.7, -0.6, 38.32], [-10.42, -12.14, 37.77], [-5.99, -1.84, 37.77], [-8.14, -0.61, 37.78], [-12.63, -10.82, 37.23], [-5.22, -3.16, 35.6], [-7.42, -1.85, 35.09], [-11.87, -12.14, 35.1], [-5.27, -0.61, 35.11], [-6.7, -0.6, 34.55], [-5.16, -3.18, 33.14], [-3.76, -0.59, 33.01], [-6.69, -0.6, 33.03], [-5.22, -3.16, 31.6], [-4.52, -1.92, 31.03], [-4.52, -4.4, 31.01], [-6.66, -3.16, 31.1], [-6.71, -0.61, 30.61], [-12.62, -10.82, 49.01], [-1.49, -1.84, 48.62], [-5.93, -12.14, 48.61], [-8.23, -0.6, 48.6], [-0.77, -0.6, 48.06], [-12.62, -10.83, 46.61], [-6.7, -10.82, 46.6], [-0.78, -0.61, 46.51], [-12.63, -10.83, 45.08], [-7.46, -12.14, 44.54], [-7.46, -9.51, 44.53], [-5.17, -10.82, 44.54], [-0.78, -0.6, 44.01], [-6.7, -10.82, 42.38], [-4.46, -12.06, 41.84], [-8.9, -1.92, 41.84], [-2.31, -0.59, 41.84], [-3.74, -0.6, 41.29], [-6.7, -10.82, 39.85], [-0.78, -0.6, 39.81], [-3.74, -0.6, 39.76], [-6.7, -10.82, 38.32], [-5.98, -9.58, 37.77], [-5.99, -12.06, 37.77], [-8.14, -10.83, 37.78], [-8.18, -8.27, 37.23], [-0.78, -0.6, 35.6], [-7.42, -12.06, 35.08], [-7.42, -9.58, 35.08], [-5.27, -10.82, 35.1], [-6.7, -10.82, 34.54], [-0.75, -0.57, 33.1], [-3.78, -10.85, 33.01], [-6.68, -10.81, 33.01], [-0.79, -0.6, 31.56], [-4.52, -12.14, 30.97], [-8.97, -1.84, 31.02], [-2.22, -0.6, 31.04], [-6.71, -10.79, 30.56], [-8.18, -3.16, 49.01], [-10.38, -6.95, 48.62], [-10.37, -4.48, 48.61], [-8.23, -5.71, 48.6], [-9.66, -5.72, 48.06], [-8.18, -3.17, 46.61], [-2.25, -3.15, 46.6], [-9.67, -5.72, 46.51], [-8.18, -3.16, 45.08], [-3.02, -4.47, 44.54], [-3.02, -1.84, 44.53], [-9.62, -3.16, 44.54], [-9.67, -5.71, 44.01], [-2.26, -3.16, 42.38], [-8.9, -4.4, 41.84], [-8.9, -7.03, 41.84], [-2.31, -5.7, 41.84], [-3.74, -5.71, 41.29], [-2.25, -3.16, 39.85], [-9.67, -5.71, 39.81], [-3.74, -5.72, 39.76], [-2.26, -3.16, 38.32], [-1.54, -1.92, 37.77], [-1.55, -4.4, 37.77], [-3.69, -3.16, 37.78], [-3.74, -0.6, 37.23], [-9.67, -5.71, 35.6], [-2.98, -4.4, 35.09], [-2.98, -1.91, 35.09], [-9.72, -3.16, 35.11], [-2.26, -3.16, 34.55], [-9.62, -5.73, 33.11], [-8.23, -3.17, 33.01], [-2.22, -3.15, 33.02], [-9.67, -5.72, 31.56], [-8.97, -4.48, 30.99], [-8.96, -6.95, 30.99], [-2.22, -5.72, 31.06], [-2.27, -3.17, 30.58]], "relaxed_positions_A": [[-6.67, -3.63, 7.85], [-8.89, -4.83, 6.99], [-8.89, -6.31, 9.42], [-6.67, -1.65, 9.58], [-6.67, -3.19, 11.75], [-8.89, -4.68, 11.75], [-8.89, -6.39, 13.97], [-6.67, -1.71, 13.97], [-6.67, -3.19, 16.19], [-8.89, -4.68, 16.19], [-8.89, -6.39, 18.41], [-6.67, -1.71, 18.41], [-6.67, -3.19, 20.64], [-8.89, -4.68, 20.64], [-8.88, -6.37, 22.88], [-6.67, -1.68, 22.84], [-6.67, -3.14, 25.07], [-8.89, -4.65, 25.13], [-8.87, -6.8, 26.91], [-6.67, -2.02, 27.48], [-2.23, -3.63, 7.85], [-4.45, -4.83, 6.99], [-4.44, -6.31, 9.42], [-2.22, -1.65, 9.58], [-2.22, -3.19, 11.75], [-4.44, -4.68, 11.75], [-4.44, -6.39, 13.97], [-2.22, -1.71, 13.97], [-2.22, -3.19, 16.19], [-4.44, -4.68, 16.19], [-4.44, -6.39, 18.41], [-2.22, -1.71, 18.41], [-2.22, -3.19, 20.64], [-4.44, -4.68, 20.64], [-4.46, -6.37, 22.88], [-2.23, -1.73, 22.86], [-2.23, -3.14, 25.14], [-4.46, -4.65, 25.13], [-4.48, -6.8, 26.91], [-2.23, -1.84, 27.46], [-6.67, -10.02, 7.85], [-8.89, -11.22, 6.99], [-8.89, -12.7, 9.42], [-6.67, -8.04, 9.58], [-6.67, -9.58, 11.75], [-8.89, -11.07, 11.75], [-4.44, 0.0, 13.97], [-6.67, -8.1, 13.97], [-6.67, -9.58, 16.19], [-8.89, -11.07, 16.19], [-4.44, 0.0, 18.41], [-6.67, -8.1, 18.41], [-6.67, -9.58, 20.64], [-8.89, -11.07, 20.64], [-8.87, -12.77, 22.87], [-6.67, -8.1, 22.87], [-6.67, -9.45, 25.19], [-8.87, -11.02, 25.1], [-4.51, -0.39, 26.87], [-6.68, -8.35, 27.65], [-11.11, -10.02, 7.85], [-4.45, -11.22, 6.99], [-4.44, -12.7, 9.42], [-11.11, -8.04, 9.58], [-11.11, -9.58, 11.75], [-4.44, -11.07, 11.75], [0.0, 0.0, 13.97], [-11.11, -8.1, 13.97], [-11.11, -9.58, 16.19], [-4.44, -11.07, 16.19], [0.0, 0.0, 18.41], [-11.11, -8.1, 18.41], [-11.11, -9.58, 20.64], [-4.44, -11.07, 20.64], [-4.47, -12.77, 22.87], [-11.12, -8.07, 22.82], [-11.12, -9.58, 24.99], [-4.47, -11.02, 25.1], [-8.84, -0.38, 26.88], [-11.12, -8.35, 27.31], [-3.73, -5.72, 49.03], [-5.93, -9.5, 48.63], [-5.93, -7.03, 48.62], [-3.78, -8.27, 48.61], [-5.22, -8.27, 48.07], [-3.73, -5.72, 46.62], [-6.69, -5.71, 46.61], [-5.23, -8.28, 46.53], [-3.73, -5.72, 45.09], [-7.46, -7.03, 44.55], [-7.46, -4.4, 44.55], [-5.17, -5.71, 44.55], [-5.22, -8.27, 44.03], [-6.7, -5.71, 42.4], [-4.46, -6.95, 41.85], [-4.45, -9.59, 41.86], [-6.75, -8.26, 41.85], [-8.18, -8.27, 41.31], [-6.69, -5.71, 39.86], [-5.22, -8.27, 39.82], [-8.19, -8.27, 39.78], [-6.7, -5.71, 38.33], [-5.98, -4.47, 37.79], [-5.99, -6.95, 37.78], [-8.13, -5.72, 37.79], [-8.18, -3.16, 37.24], [-5.22, -8.27, 35.61], [-7.42, -6.95, 35.08], [-7.42, -4.47, 35.08], [-5.27, -5.71, 35.09], [-6.7, -5.71, 34.55], [-5.18, -8.23, 33.1], [-3.76, -5.72, 33.02], [-6.69, -5.71, 33.01], [-5.23, -8.25, 31.56], [-4.52, -7.03, 30.96], [-4.53, -9.51, 31.01], [-6.67, -8.25, 31.04], [-6.71, -5.68, 30.61], [-8.18, -8.27, 49.03], [-10.37, -12.06, 48.63], [-10.37, -9.59, 48.62], [-8.23, -10.82, 48.61], [-9.66, -10.83, 48.07], [-8.18, -8.28, 46.62], [-11.14, -8.26, 46.61], [-9.67, -10.83, 46.53], [-8.18, -8.27, 45.09], [-11.91, -9.58, 44.55], [-3.02, -6.95, 44.55], [-9.61, -8.27, 44.55], [-9.66, -10.83, 44.03], [-11.14, -8.27, 42.4], [-8.9, -9.51, 41.85], [-8.9, -12.14, 41.86], [-11.19, -10.82, 41.85], [-12.63, -10.83, 41.31], [-11.14, -8.27, 39.86], [-9.66, -10.82, 39.82], [-12.63, -10.83, 39.78], [-11.14, -8.27, 38.33], [-10.42, -7.03, 37.79], [-10.43, -9.51, 37.78], [-3.69, -8.27, 37.79], [-3.74, -5.71, 37.24], [-9.66, -10.82, 35.61], [-11.87, -9.52, 35.09], [-2.98, -7.03, 35.09], [-9.71, -8.27, 35.11], [-11.15, -8.27, 34.56], [-9.61, -10.86, 33.11], [-8.21, -8.25, 33.02], [-11.13, -8.28, 33.03], [-9.66, -10.83, 31.57], [-8.96, -9.59, 31.02], [-8.96, -12.06, 30.96], [-11.1, -10.83, 31.06], [-11.16, -8.3, 30.65], [-3.73, -0.6, 49.03], [-5.93, -4.39, 48.63], [-5.93, -1.92, 48.62], [-3.78, -3.16, 48.61], [-5.22, -3.16, 48.07], [-3.73, -0.61, 46.62], [-6.69, -0.6, 46.61], [-5.23, -3.17, 46.53], [-3.73, -0.6, 45.09], [-7.46, -1.92, 44.55], [-11.91, -12.07, 44.55], [-5.17, -0.6, 44.55], [-5.22, -3.16, 44.03], [-6.7, -0.6, 42.4], [-4.46, -1.84, 41.85], [-4.45, -4.48, 41.86], [-6.75, -3.15, 41.85], [-8.18, -3.16, 41.31], [-6.69, -0.6, 39.86], [-5.22, -3.16, 39.82], [-8.19, -3.16, 39.78], [-6.7, -0.6, 38.33], [-10.42, -12.14, 37.79], [-5.99, -1.84, 37.78], [-8.13, -0.61, 37.79], [-12.63, -10.83, 37.24], [-5.22, -3.16, 35.61], [-7.42, -1.85, 35.09], [-11.87, -12.14, 35.09], [-5.27, -0.6, 35.1], [-6.7, -0.6, 34.56], [-5.16, -3.16, 33.12], [-3.75, -0.59, 33.02], [-6.69, -0.61, 33.03], [-5.22, -3.16, 31.58], [-4.52, -1.92, 31.01], [-4.52, -4.39, 31.01], [-6.66, -3.16, 31.08], [-6.71, -0.6, 30.64], [-12.62, -10.83, 49.03], [-1.48, -1.84, 48.63], [-5.93, -12.14, 48.62], [-8.23, -0.6, 48.61], [-0.77, -0.61, 48.07], [-12.62, -10.83, 46.62], [-6.69, -10.82, 46.61], [-0.78, -0.61, 46.53], [-12.62, -10.83, 45.09], [-7.46, -12.14, 44.55], [-7.46, -9.51, 44.55], [-5.17, -10.82, 44.55], [-0.77, -0.6, 44.03], [-6.7, -10.82, 42.4], [-4.46, -12.07, 41.85], [-8.9, -1.92, 41.86], [-2.3, -0.59, 41.85], [-3.74, -0.6, 41.31], [-6.69, -10.82, 39.86], [-0.77, -0.6, 39.82], [-3.74, -0.61, 39.78], [-6.7, -10.82, 38.33], [-5.98, -9.58, 37.79], [-5.99, -12.06, 37.78], [-8.13, -10.83, 37.79], [-8.18, -8.27, 37.24], [-0.77, -0.6, 35.61], [-7.42, -12.06, 35.07], [-7.42, -9.58, 35.08], [-5.27, -10.82, 35.09], [-6.7, -10.82, 34.54], [-0.75, -0.57, 33.07], [-3.78, -10.84, 33.02], [-6.68, -10.81, 33.01], [-0.78, -0.6, 31.53], [-4.52, -12.15, 30.94], [-8.96, -1.84, 30.99], [-2.22, -0.6, 31.01], [-6.71, -10.8, 30.59], [-8.18, -3.16, 49.03], [-10.37, -6.95, 48.63], [-10.37, -4.48, 48.62], [-8.23, -5.71, 48.61], [-9.66, -5.72, 48.07], [-8.18, -3.17, 46.62], [-2.25, -3.15, 46.61], [-9.67, -5.72, 46.53], [-8.18, -3.16, 45.09], [-3.02, -4.47, 44.55], [-3.02, -1.84, 44.55], [-9.61, -3.16, 44.55], [-9.66, -5.71, 44.03], [-2.26, -3.16, 42.4], [-8.9, -4.4, 41.85], [-8.9, -7.03, 41.86], [-2.3, -5.7, 41.85], [-3.74, -5.71, 41.31], [-2.25, -3.16, 39.86], [-9.66, -5.71, 39.82], [-3.74, -5.72, 39.78], [-2.25, -3.16, 38.33], [-1.53, -1.92, 37.79], [-1.54, -4.4, 37.78], [-3.69, -3.16, 37.79], [-3.74, -0.6, 37.24], [-9.66, -5.71, 35.61], [-2.97, -4.4, 35.08], [-2.98, -1.91, 35.08], [-9.71, -3.16, 35.11], [-2.25, -3.16, 34.55], [-9.63, -5.74, 33.08], [-8.22, -3.16, 33.03], [-2.22, -3.16, 33.02], [-9.66, -5.72, 31.54], [-8.96, -4.48, 30.98], [-8.95, -6.95, 30.95], [-2.22, -5.72, 31.02], [-2.27, -3.18, 30.61]], "largest_force_eV_per_A": 0.065}, "notes_on_the_results": {"warnings": ["r²SCAN inverts InGaSb₂'s bands, at least with spin–orbit coupling, so its shifts are those of its p and s levels at Γ, which were told apart once beforehand. Its edges are less sure for that.", "In the slab of Sr₃P₂O₈, the elements' potentials have shifted from the bulk's by amounts that differ by 0.36 eV, and their mean places its edges."]}, "run_times": ["structure search with the learned potential PET-MAD and D3 (275 atoms): 1,044 s on 16 vCPUs (AMD EPYC).", "r²SCAN+rVV10 potentials and edges of a bulk crystal in our DFT code, 2 runs (4 to 13 atoms): 4 to 6 s each on 16 vCPUs (AMD EPYC).", "HSE06 band edges of a bulk crystal in our DFT code, 2 runs (4 to 13 atoms): 6 to 11 s each on 16 vCPUs (AMD EPYC).", "r²SCAN+rVV10 relaxation of a slab in our DFT code, 5 runs (80 to 275 atoms): 115 to 1,813 s each on 16 vCPUs (AMD EPYC, Intel Xeon).", "r²SCAN+rVV10 single point of a slab in our DFT code, 2 runs (275 atoms): 339 to 503 s each on 60 vCPUs (Intel Xeon).", "r²SCAN+rVV10 single point of a slab in our DFT code, 3 runs (80 to 195 atoms): 100 to 129 s each on 16 vCPUs (Intel Xeon)."]}